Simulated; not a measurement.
{"series": "Selective deposition: RuO₄ [ruthenium tetroxide] on a layer of butanal on each surface", "what_changes": "the surface", "about": "These values are gathered from the members' own records, and the series may have further members that aren't given here. A pair of members is compared in the methods that have both. The methods disagree on it if two put it in opposite orders, each by more than any stated margin, and it's otherwise too close to tell if one is within that margin. Signs are counted likewise. A percentage is null where the mean size is within the margin. Agreement between methods doesn't show that they're right.", "quantities": [{"quantity": "the whole precursor's adsorption energy on the full layer, in eV", "methods_and_checks": ["Plane-wave PAW DFT on slabs in the DFT code. Learned potentials proposed the structures, r²SCAN+rVV10 converged them, and any other method is a single point on those. Energies have no zero-point terms. Each member has the fastest of its searched reactions, by transition-state theory at 250 °C and 10 Pa, so the sort can change along the series. A product can fall back until its by-product leaves, or until a further step uses it up, which is assumed to take a second. An H atom that splits off an arriving molecule on a metal is assumed not to return. The layer is one packing in a small periodic cell, on an ideal slab, and a missing molecule repeats in every cell. A real layer has a range of gaps, and boundaries and dirt, and can spread aside to make room. A co-reactant can also change it, as by hydrolysing a silane's remaining ligands. So these numbers don't say whether a real film grows. No barrier in a layer has been checked against a measurement. Forty cases on layers were searched again, from another seed and with twice the effort. In r²SCAN+rVV10, 76 bound states moved by 0.06 eV on average (5% of the binding), and three were lower by 0.2 to 0.9 eV. 126 reactions' tops moved by 0.15 eV (13% of their mean distance from the gas's level): 12 were lower by 0.2 to 1.3 eV, and 14 higher by 0.2 to 1.0. So the fastest rate at 250 °C moved over a hundredfold on 17 of 75 faces. Both searches share their potentials and their rules for sites, and can miss the same path. These are calculated steps on ideal slabs, and no forecast of whether or where a film grows, even where the methods agree. A rule that we built on such steps called 22 of 50 published cases of selective deposition rightly (44%), where always saying “no selectivity” gets 25."], "members": [{"member": "amorphous Si₃N₄ with 4.3 NH₂ and 4.3 NH per nm²", "r²SCAN+rVV10": -0.8, "rev-vdW-DF2": -0.62, "optB88-vdW": -0.83, "HSE06-D3(BJ)": -0.73}, {"member": "bare Ru(0001)", "note": "It binds more strongly beyond a barrier to its entry. It's held by a transfer of charge, with no bond, and so this depends on its coverage.", "r²SCAN+rVV10": -1.1, "rev-vdW-DF2": -0.91, "optB88-vdW": -1.09}, {"member": "bare TiN(100)", "note": "It's held by a transfer of charge, with no bond, and so this depends on its coverage.", "r²SCAN+rVV10": -1.06, "rev-vdW-DF2": -0.85, "optB88-vdW": -1.11}], "agreement": {"margin": 0.1, "all methods": {"on_each_member's_sign": {"agree": 3, "disagree": 0}, "on_each_pair's_order": {"agree": 2, "disagree": 0, "too_close_to_tell": 1}}, "rev-vdW-DF2 against r²SCAN+rVV10": {"on_each_member's_sign": {"agree": 3, "disagree": 0}, "on_each_pair's_order": {"agree": 2, "disagree": 0, "too_close_to_tell": 1}, "mean_difference": 0.193, "mean_absolute_difference_as_percent_of_the_mean_size": 19.6, "mean_absolute_difference_in_changes_between_members_as_percent_of_their_mean_size": 10.0}, "optB88-vdW against r²SCAN+rVV10": {"on_each_member's_sign": {"agree": 3, "disagree": 0}, "on_each_pair's_order": {"agree": 2, "disagree": 0, "too_close_to_tell": 1}, "mean_difference": -0.0233, "mean_absolute_difference_as_percent_of_the_mean_size": 3.0, "mean_absolute_difference_in_changes_between_members_as_percent_of_their_mean_size": 20.0}}}, {"quantity": "the energy of the fastest reaction's top on the full layer, from the reactants, in eV", "methods_and_checks": ["Plane-wave PAW DFT on slabs in the DFT code. Learned potentials proposed the structures, r²SCAN+rVV10 converged them, and any other method is a single point on those. Energies have no zero-point terms. Each member has the fastest of its searched reactions, by transition-state theory at 250 °C and 10 Pa, so the sort can change along the series. A product can fall back until its by-product leaves, or until a further step uses it up, which is assumed to take a second. An H atom that splits off an arriving molecule on a metal is assumed not to return. The layer is one packing in a small periodic cell, on an ideal slab, and a missing molecule repeats in every cell. A real layer has a range of gaps, and boundaries and dirt, and can spread aside to make room. A co-reactant can also change it, as by hydrolysing a silane's remaining ligands. So these numbers don't say whether a real film grows. No barrier in a layer has been checked against a measurement. Forty cases on layers were searched again, from another seed and with twice the effort. In r²SCAN+rVV10, 76 bound states moved by 0.06 eV on average (5% of the binding), and three were lower by 0.2 to 0.9 eV. 126 reactions' tops moved by 0.15 eV (13% of their mean distance from the gas's level): 12 were lower by 0.2 to 1.3 eV, and 14 higher by 0.2 to 1.0. So the fastest rate at 250 °C moved over a hundredfold on 17 of 75 faces. Both searches share their potentials and their rules for sites, and can miss the same path. These are calculated steps on ideal slabs, and no forecast of whether or where a film grows, even where the methods agree. A rule that we built on such steps called 22 of 50 published cases of selective deposition rightly (44%), where always saying “no selectivity” gets 25."], "members": [{"member": "amorphous Si₃N₄ with 4.3 NH₂ and 4.3 NH per nm²", "note": "[C₄H₇O]H* + RuO₄ → [C₄H₇O]ORuO₂(OH)*, where the inhibitor's group is in square brackets.", "r²SCAN+rVV10": -0.15, "rev-vdW-DF2": -0.09, "optB88-vdW": -0.24, "HSE06-D3(BJ)": -0.06}, {"member": "bare Ru(0001)", "note": "RuO₄ → RuO₄*, between the inhibitors. Its top is a constrained structure, and no saddle. Somewhere on its path inhibitors have moved across the face, with no barrier calculated for that.", "r²SCAN+rVV10": -0.6, "rev-vdW-DF2": -0.26, "optB88-vdW": -0.47}, {"member": "bare TiN(100)", "note": "RuO₄ → RuO₃* + O*. Its top is a constrained structure, and no saddle. Somewhere on its path inhibitors have moved across the face, with no barrier calculated for that. Somewhere on its path other bonds changed too, or an inhibitor was pushed up.", "r²SCAN+rVV10": -0.29, "rev-vdW-DF2": 0.02, "optB88-vdW": -0.24}], "agreement": {"margin": 0.1, "all methods": {"on_each_member's_sign": {"agree": 1, "disagree": 0, "too_close_to_tell": 2}, "on_each_pair's_order": {"agree": 2, "disagree": 1}}, "rev-vdW-DF2 against r²SCAN+rVV10": {"on_each_member's_sign": {"agree": 1, "disagree": 0, "too_close_to_tell": 2}, "on_each_pair's_order": {"agree": 2, "disagree": 1}, "mean_difference": 0.237, "mean_absolute_difference_as_percent_of_the_mean_size": 68.3, "mean_absolute_difference_in_changes_between_members_as_percent_of_their_mean_size": 62.2}, "optB88-vdW against r²SCAN+rVV10": {"on_each_member's_sign": {"agree": 3, "disagree": 0}, "on_each_pair's_order": {"agree": 2, "disagree": 0, "too_close_to_tell": 1}, "mean_difference": 0.03, "mean_absolute_difference_as_percent_of_the_mean_size": 26.0, "mean_absolute_difference_in_changes_between_members_as_percent_of_their_mean_size": 48.9}}}, {"quantity": "the whole precursor's adsorption energy on the layer with one molecule missing, in eV", "methods_and_checks": ["Plane-wave PAW DFT on slabs in the DFT code. Learned potentials proposed the structures, r²SCAN+rVV10 converged them, and any other method is a single point on those. Energies have no zero-point terms. Each member has the fastest of its searched reactions, by transition-state theory at 250 °C and 10 Pa, so the sort can change along the series. A product can fall back until its by-product leaves, or until a further step uses it up, which is assumed to take a second. An H atom that splits off an arriving molecule on a metal is assumed not to return. The layer is one packing in a small periodic cell, on an ideal slab, and a missing molecule repeats in every cell. A real layer has a range of gaps, and boundaries and dirt, and can spread aside to make room. A co-reactant can also change it, as by hydrolysing a silane's remaining ligands. So these numbers don't say whether a real film grows. No barrier in a layer has been checked against a measurement. Forty cases on layers were searched again, from another seed and with twice the effort. In r²SCAN+rVV10, 76 bound states moved by 0.06 eV on average (5% of the binding), and three were lower by 0.2 to 0.9 eV. 126 reactions' tops moved by 0.15 eV (13% of their mean distance from the gas's level): 12 were lower by 0.2 to 1.3 eV, and 14 higher by 0.2 to 1.0. So the fastest rate at 250 °C moved over a hundredfold on 17 of 75 faces. Both searches share their potentials and their rules for sites, and can miss the same path. These are calculated steps on ideal slabs, and no forecast of whether or where a film grows, even where the methods agree. A rule that we built on such steps called 22 of 50 published cases of selective deposition rightly (44%), where always saying “no selectivity” gets 25."], "members": [{"member": "bare Ru(0001)", "r²SCAN+rVV10": -4.34, "rev-vdW-DF2": -3.72, "optB88-vdW": -3.85}, {"member": "bare TiN(100)", "r²SCAN+rVV10": -2.87, "rev-vdW-DF2": -2.04, "optB88-vdW": -2.41}], "agreement": {"margin": 0.1, "all methods": {"on_each_member's_sign": {"agree": 2, "disagree": 0}, "on_each_pair's_order": {"agree": 1, "disagree": 0}}, "rev-vdW-DF2 against r²SCAN+rVV10": {"on_each_member's_sign": {"agree": 2, "disagree": 0}, "on_each_pair's_order": {"agree": 1, "disagree": 0}, "mean_difference": 0.725, "mean_absolute_difference_as_percent_of_the_mean_size": 20.1, "mean_absolute_difference_in_changes_between_members_as_percent_of_their_mean_size": 14.3}, "optB88-vdW against r²SCAN+rVV10": {"on_each_member's_sign": {"agree": 2, "disagree": 0}, "on_each_pair's_order": {"agree": 1, "disagree": 0}, "mean_difference": 0.475, "mean_absolute_difference_as_percent_of_the_mean_size": 13.2, "mean_absolute_difference_in_changes_between_members_as_percent_of_their_mean_size": 2.0}}}]}